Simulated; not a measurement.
{"material": "amorphous Ge₁₆Se₈₄", "family": "chalcogenide glasses", "design": {"Ge": 16, "As": 0, "Sb": 0, "Si": 0, "Ga": 0, "chalcogens": {"Se": 100}}, "nominal_atomic_percent": {"Ge": 16, "Se": 84.0}, "method": "One small cell of this glass, which a learned potential quenched from the melt. r²SCAN-D3 in the DFT code relaxed the atoms without spin, in a cell whose volume the potential had set, and HSE06 was run on the result. A gap lies between a cell's highest filled and lowest empty levels at Γ. The gap without tail states leaves about four orbitals per hundred atoms out of each band. The formation energy is from the elements' crystals, with no correction. The quench is many orders of magnitude faster than any real melt's, and the glass has no hydrogen or pores, so a deposited film may be denser or lighter. This composition may crystallise or unmix when it is really melted. In tests r²SCAN-D3 lowered the potential's resting cells by 20 to 75 meV/atom, so the potential's structures are approximate.", "check_against_measurements": "None of these values has been checked against measurements.", "atoms_in_the_cell": {"Ge": 13, "Se": 68}, "shows_crystalline_order": false, "formation_energy_ev_per_atom": -0.051, "r2scan_gap_ev": 1.337, "r2scan_gap_without_tail_states_ev": 1.702, "hse06_gap_ev": 1.95, "hse06_gap_without_tail_states_ev": 2.32, "relaxation": {"converged": true, "steps": 20, "energy_change_ev": -3.265, "largest_force_left_ev_per_angstrom": 0.047}, "structure_from_the_learned_potential": {"cubic_cell_side_angstrom": 13.765, "positions_angstrom": {"Ge": [[11.484, 8.721, 13.006], [10.109, 12.183, 13.619], [4.998, 11.943, 9.611], [12.467, 5.616, 7.236], [12.198, 8.551, 8.311], [8.946, 12.002, 2.699], [11.177, 11.843, 7.59], [3.516, 13.023, 6.516], [6.347, 7.766, 3.853], [0.487, 7.636, 1.072], [0.815, 10.97, 7.534], [12.037, 1.495, 8.231], [3.522, 8.718, 8.522]], "Se": [[9.317, 13.044, 6.696], [7.055, 11.789, 10.827], [1.413, 5.447, 4.888], [10.927, 8.744, 1.56], [8.496, 1.65, 13.715], [13.52, 1.406, 1.07], [3.981, 7.545, 3.873], [5.646, 8.174, 7.548], [7.616, 4.406, 3.891], [5.514, 12.006, 7.289], [11.788, 13.218, 9.439], [3.591, 10.191, 10.382], [6.512, 6.72, 9.155], [5.631, 4.627, 8.468], [9.968, 7.29, 11.826], [12.315, 6.991, 2.294], [1.965, 5.802, 1.481], [7.19, 7.527, 1.638], [3.555, 4.735, 12.196], [4.004, 1.691, 13.694], [10.873, 3.054, 2.913], [10.184, 9.801, 8.324], [12.879, 2.61, 11.488], [10.216, 3.033, 8.428], [2.708, 11.934, 4.525], [0.708, 4.371, 6.871], [11.081, 12.721, 1.952], [8.024, 11.34, 0.622], [2.385, 9.463, 6.566], [8.922, 3.778, 12.788], [5.302, 1.98, 1.86], [7.484, 9.531, 10.278], [13.668, 7.895, 12.561], [0.116, 2.553, 9.348], [4.057, 1.493, 5.9], [5.673, 13.516, 2.494], [12.826, 11.327, 5.96], [3.478, 7.0, 11.525], [5.405, 0.344, 12.353], [7.686, 0.01, 3.701], [12.58, 1.186, 5.934], [12.106, 6.438, 9.425], [2.03, 1.825, 4.754], [6.834, 3.209, 9.879], [4.859, 10.17, 0.553], [10.395, 0.686, 5.15], [2.572, 10.324, 0.019], [7.353, 6.224, 5.364], [6.806, 4.36, 11.939], [1.857, 13.757, 3.292], [6.759, 10.008, 4.594], [4.058, 0.221, 10.423], [9.555, 5.014, 2.718], [1.469, 9.612, 1.981], [3.689, 5.765, 5.368], [9.064, 10.12, 4.18], [12.628, 7.709, 6.128], [5.147, 7.818, 0.511], [2.485, 6.762, 9.411], [8.016, 8.511, 12.337], [11.956, 3.139, 0.803], [9.812, 0.366, 12.272], [0.202, 0.851, 12.582], [11.391, 10.916, 12.089], [10.579, 4.348, 6.511], [1.781, 13.057, 8.153], [0.013, 9.885, 9.483], [1.485, 4.572, 13.317]]}}, "structure_relaxed_by_dft": {"cubic_cell_side_angstrom": 13.765, "positions_angstrom": {"Ge": [[11.308, 8.68, 13.169], [10.019, 12.165, 13.607], [5.035, 11.934, 9.553], [12.477, 5.571, 7.351], [12.097, 8.429, 8.45], [8.917, 12.051, 2.717], [11.117, 11.719, 7.767], [3.363, 12.951, 6.435], [6.231, 7.712, 3.615], [0.486, 7.855, 1.103], [0.717, 10.822, 7.584], [12.318, 1.386, 8.491], [3.563, 8.684, 8.356]], "Se": [[9.359, 13.092, 6.988], [7.234, 11.588, 10.41], [1.523, 4.909, 4.908], [10.865, 8.786, 1.749], [8.226, 1.452, 13.61], [0.006, 1.604, 1.188], [3.873, 7.701, 4.078], [5.656, 8.248, 7.262], [7.877, 4.368, 3.439], [5.423, 12.08, 7.204], [12.092, 13.009, 9.539], [3.507, 10.21, 10.17], [6.643, 6.681, 8.653], [5.406, 4.6, 8.597], [9.78, 7.267, 11.992], [12.451, 7.233, 2.52], [2.133, 6.159, 1.474], [6.616, 7.338, 1.291], [3.675, 4.84, 12.238], [4.224, 1.295, 13.463], [11.578, 3.559, 3.76], [10.11, 9.729, 8.573], [12.832, 3.078, 11.55], [10.516, 2.947, 8.825], [2.679, 11.69, 4.5], [0.811, 4.393, 7.114], [11.023, 12.821, 1.898], [8.008, 11.221, 0.691], [2.274, 9.415, 6.465], [8.821, 3.624, 12.849], [5.273, 1.919, 1.633], [7.058, 9.188, 10.232], [13.4, 7.672, 12.657], [0.405, 2.245, 9.814], [3.671, 1.477, 5.83], [5.556, 13.714, 2.971], [12.682, 11.11, 6.057], [3.734, 6.993, 11.371], [5.855, 0.865, 11.717], [7.817, 0.156, 3.673], [12.71, 1.055, 6.157], [11.968, 6.332, 9.55], [1.954, 1.494, 4.234], [7.278, 3.462, 9.284], [4.605, 10.772, 0.461], [10.491, 0.661, 5.394], [2.397, 10.672, 13.581], [7.492, 6.169, 4.944], [7.078, 4.346, 11.563], [2.588, 13.46, 2.886], [6.636, 9.988, 4.313], [4.085, 0.232, 10.283], [9.904, 4.711, 2.405], [1.095, 10.08, 1.709], [3.764, 5.55, 5.162], [8.975, 10.231, 4.288], [12.517, 7.662, 6.233], [4.649, 8.315, 0.551], [2.672, 6.67, 9.217], [7.708, 8.343, 12.286], [13.322, 3.674, 2.197], [9.457, 0.14, 12.05], [12.277, 1.455, 13.145], [11.373, 10.854, 12.205], [10.618, 4.122, 6.815], [1.665, 12.951, 8.095], [0.039, 9.7, 9.541], [1.634, 4.742, 13.422]]}}, "run_times": ["a learned potential's quench at 0.5 K/ps in LAMMPS, 4 melts to a run, 4 runs (400 atoms): 5,649 to 5,684 s each on 4 vCPUs (AMD EPYC).", "a learned potential's quench of 6 small cells in LAMMPS (81 atoms): 181 s on 4 vCPUs (AMD EPYC).", "r²SCAN-D3 relaxation, 6 runs (81 atoms): 292 to 906 s each on 16 vCPUs (AMD EPYC, Intel Xeon).", "r²SCAN-D3 single point, 6 runs (81 atoms): 13 to 22 s each on 16 vCPUs (AMD EPYC, Intel Xeon).", "HSE06 single point, 6 runs (81 atoms): 37 to 71 s each on 16 vCPUs (AMD EPYC, Intel Xeon)."]}